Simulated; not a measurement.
{"series": "W clusters on bare C54-TiSi₂(001)", "what_changes": "the number of atoms", "about": "These values are gathered from the members' own records, and the series may have further members that aren't given here. A pair of members is compared in the methods that have both. The methods disagree on it if two put it in opposite orders, each by more than any stated margin, and it's otherwise too close to tell if one is within that margin. Signs are counted likewise. A percentage is null where the mean size is within the margin. Agreement between methods doesn't show that they're right.", "quantities": [{"quantity": "binding of the last atom, against a lone adatom, in eV", "methods_and_checks": ["Slab DFT in our DFT code, on the lowest flat and heaped clusters that a search with learned potentials and DFT found. Each semilocal method relaxed those, and any hybrid's or VASP's values are single points. A positive binding is a gain. One that breaks or much stretches a bond of the slab counts as reacted, and is used only where no other was found, or where most clusters react. A cluster is heaped if an atom sits on top of others, or stands over 1.2 Å above one and clearly further from the slab, so an upright one counts. Any other is called flat, and can be tilted, puckered or even three-dimensional. Either may be a saddle. This method missed our own marks against measurements. In r²SCAN+rVV10, dimers' binding on metals had a median error of 47% (0.09 eV; always guessing the measured median gives 34%), too strong in 6 of 14, with the right sign in 10 of 11 changes over 0.1 eV. Lone atoms' binding, nearly all on metals, had a median error of 26% (0.53 eV; always guessing the measured median gives 15%), too strong in 21 of 26, with the right sign in 48 of 62 changes over 0.1 eV. Whether the flat cluster of six is the lower gave the observed wetting in 50 of 59 pairs, and wrongly said 'wets' in 9 and 'does not wet' in 0, while guessing that metals alone are wetted gets 50. No nitride, silica or passivated face was among these. The search can miss a form's lowest cluster, and the slab, its mesh or a sheet's cell can be too small. A search of twice the effort from another seed, on 25 random pairs whose surface mostly stays intact, ended over 0.1 eV lower for 8 of 129 structures and as much higher for 1 (by at most 1.2 eV, or 11% of that one's binding against free atoms). It found 6 forms that the first hadn't, and missed 3. With a denser mesh (and a metal one layer thicker) or a wider sheet, the binding per atom of 12 clusters of four against free atoms moved by at most 0.09 eV (2%). Heaped less flat moved by at most 0.11 eV (10% of its mean size), but for one case whose new search missed the lowest heap, by 2.0 eV."], "members": [{"member": "2 atoms", "note": "A reacted structure lies 4.5 eV lower in r²SCAN+rVV10. Its own record lists doubts.", "r²SCAN+rVV10": 1.34, "RPBE": 1.26, "PBEsol": 1.38}, {"member": "3 atoms", "note": "A reacted structure lies 3.3 eV lower in r²SCAN+rVV10. Its own record lists doubts.", "r²SCAN+rVV10": 1.86, "RPBE": 1.76, "PBEsol": 1.83}, {"member": "4 atoms", "note": "A reacted structure lies 3.6 eV lower in r²SCAN+rVV10. Its own record lists doubts.", "r²SCAN+rVV10": 2.31, "RPBE": 2.08, "PBEsol": 2.25}, {"member": "5 atoms", "note": "A reacted structure lies 3.4 eV lower in r²SCAN+rVV10. Its own record lists doubts.", "r²SCAN+rVV10": 1.59, "RPBE": 1.57, "PBEsol": 1.62}, {"member": "6 atoms", "note": "A reacted structure lies 3.3 eV lower in r²SCAN+rVV10. Its own record lists doubts.", "r²SCAN+rVV10": 1.46, "RPBE": 1.36, "PBEsol": 1.48}], "agreement": {"margin": 0.05, "all methods": {"on_each_member's_sign": {"agree": 5, "disagree": 0}, "on_each_pair's_order": {"agree": 10, "disagree": 0}}, "RPBE against r²SCAN+rVV10": {"on_each_member's_sign": {"agree": 5, "disagree": 0}, "on_each_pair's_order": {"agree": 10, "disagree": 0}, "mean_difference": -0.106, "mean_absolute_difference_as_percent_of_the_mean_size": 6.2, "mean_absolute_difference_in_changes_between_members_as_percent_of_their_mean_size": 18.8}, "PBEsol against r²SCAN+rVV10": {"on_each_member's_sign": {"agree": 5, "disagree": 0}, "on_each_pair's_order": {"agree": 10, "disagree": 0}, "mean_difference": 0.0, "mean_absolute_difference_as_percent_of_the_mean_size": 2.1, "mean_absolute_difference_in_changes_between_members_as_percent_of_their_mean_size": 11.1}}}, {"quantity": "energy per atom over the bulk metal, in eV", "methods_and_checks": ["Slab DFT in our DFT code, on the lowest flat and heaped clusters that a search with learned potentials and DFT found. Each semilocal method relaxed those, and any hybrid's or VASP's values are single points. A positive binding is a gain. One that breaks or much stretches a bond of the slab counts as reacted, and is used only where no other was found, or where most clusters react. A cluster is heaped if an atom sits on top of others, or stands over 1.2 Å above one and clearly further from the slab, so an upright one counts. Any other is called flat, and can be tilted, puckered or even three-dimensional. Either may be a saddle. This method missed our own marks against measurements. In r²SCAN+rVV10, dimers' binding on metals had a median error of 47% (0.09 eV; always guessing the measured median gives 34%), too strong in 6 of 14, with the right sign in 10 of 11 changes over 0.1 eV. Lone atoms' binding, nearly all on metals, had a median error of 26% (0.53 eV; always guessing the measured median gives 15%), too strong in 21 of 26, with the right sign in 48 of 62 changes over 0.1 eV. Whether the flat cluster of six is the lower gave the observed wetting in 50 of 59 pairs, and wrongly said 'wets' in 9 and 'does not wet' in 0, while guessing that metals alone are wetted gets 50. No nitride, silica or passivated face was among these. The search can miss a form's lowest cluster, and the slab, its mesh or a sheet's cell can be too small. A search of twice the effort from another seed, on 25 random pairs whose surface mostly stays intact, ended over 0.1 eV lower for 8 of 129 structures and as much higher for 1 (by at most 1.2 eV, or 11% of that one's binding against free atoms). It found 6 forms that the first hadn't, and missed 3. With a denser mesh (and a metal one layer thicker) or a wider sheet, the binding per atom of 12 clusters of four against free atoms moved by at most 0.09 eV (2%). Heaped less flat moved by at most 0.11 eV (10% of its mean size), but for one case whose new search missed the lowest heap, by 2.0 eV."], "members": [{"member": "2 atoms", "note": "A reacted structure lies 4.5 eV lower in r²SCAN+rVV10. Its own record lists doubts.", "r²SCAN+rVV10": 2.6, "RPBE": 2.27, "PBEsol": 2.43}, {"member": "3 atoms", "note": "A reacted structure lies 3.3 eV lower in r²SCAN+rVV10. Its own record lists doubts.", "r²SCAN+rVV10": 2.2, "RPBE": 1.89, "PBEsol": 2.05}, {"member": "4 atoms", "note": "A reacted structure lies 3.6 eV lower in r²SCAN+rVV10. Its own record lists doubts.", "r²SCAN+rVV10": 1.89, "RPBE": 1.62, "PBEsol": 1.76}, {"member": "5 atoms", "note": "A reacted structure lies 3.4 eV lower in r²SCAN+rVV10. Its own record lists doubts.", "r²SCAN+rVV10": 1.85, "RPBE": 1.57, "PBEsol": 1.71}, {"member": "6 atoms", "note": "A reacted structure lies 3.3 eV lower in r²SCAN+rVV10. Its own record lists doubts.", "r²SCAN+rVV10": 1.84, "RPBE": 1.56, "PBEsol": 1.7}], "agreement": {"margin": 0.04, "all methods": {"on_each_member's_sign": {"agree": 5, "disagree": 0}, "on_each_pair's_order": {"agree": 8, "disagree": 0, "too_close_to_tell": 2}}, "RPBE against r²SCAN+rVV10": {"on_each_member's_sign": {"agree": 5, "disagree": 0}, "on_each_pair's_order": {"agree": 8, "disagree": 0, "too_close_to_tell": 2}, "mean_difference": -0.294, "mean_absolute_difference_as_percent_of_the_mean_size": 14.2, "mean_absolute_difference_in_changes_between_members_as_percent_of_their_mean_size": 8.0}, "PBEsol against r²SCAN+rVV10": {"on_each_member's_sign": {"agree": 5, "disagree": 0}, "on_each_pair's_order": {"agree": 8, "disagree": 0, "too_close_to_tell": 2}, "mean_difference": -0.146, "mean_absolute_difference_as_percent_of_the_mean_size": 7.0, "mean_absolute_difference_in_changes_between_members_as_percent_of_their_mean_size": 4.8}}}, {"quantity": "heaped less flat, for the whole cluster (positive if flat is lower), in eV", "methods_and_checks": ["Slab DFT in our DFT code, on the lowest flat and heaped clusters that a search with learned potentials and DFT found. Each semilocal method relaxed those, and any hybrid's or VASP's values are single points. A positive binding is a gain. One that breaks or much stretches a bond of the slab counts as reacted, and is used only where no other was found, or where most clusters react. A cluster is heaped if an atom sits on top of others, or stands over 1.2 Å above one and clearly further from the slab, so an upright one counts. Any other is called flat, and can be tilted, puckered or even three-dimensional. Either may be a saddle. This method missed our own marks against measurements. In r²SCAN+rVV10, dimers' binding on metals had a median error of 47% (0.09 eV; always guessing the measured median gives 34%), too strong in 6 of 14, with the right sign in 10 of 11 changes over 0.1 eV. Lone atoms' binding, nearly all on metals, had a median error of 26% (0.53 eV; always guessing the measured median gives 15%), too strong in 21 of 26, with the right sign in 48 of 62 changes over 0.1 eV. Whether the flat cluster of six is the lower gave the observed wetting in 50 of 59 pairs, and wrongly said 'wets' in 9 and 'does not wet' in 0, while guessing that metals alone are wetted gets 50. No nitride, silica or passivated face was among these. The search can miss a form's lowest cluster, and the slab, its mesh or a sheet's cell can be too small. A search of twice the effort from another seed, on 25 random pairs whose surface mostly stays intact, ended over 0.1 eV lower for 8 of 129 structures and as much higher for 1 (by at most 1.2 eV, or 11% of that one's binding against free atoms). It found 6 forms that the first hadn't, and missed 3. With a denser mesh (and a metal one layer thicker) or a wider sheet, the binding per atom of 12 clusters of four against free atoms moved by at most 0.09 eV (2%). Heaped less flat moved by at most 0.11 eV (10% of its mean size), but for one case whose new search missed the lowest heap, by 2.0 eV."], "members": [{"member": "5 atoms", "note": "A reacted structure lies 3.4 eV lower in r²SCAN+rVV10. Its own record lists doubts.", "r²SCAN+rVV10": -0.35, "RPBE": -0.55, "PBEsol": -0.46}, {"member": "6 atoms", "note": "A reacted structure lies 3.3 eV lower in r²SCAN+rVV10. Its own record lists doubts.", "r²SCAN+rVV10": -0.19, "RPBE": -0.45, "PBEsol": -0.31}], "agreement": {"margin": 0.05, "all methods": {"on_each_member's_sign": {"agree": 2, "disagree": 0}, "on_each_pair's_order": {"agree": 1, "disagree": 0}}, "RPBE against r²SCAN+rVV10": {"on_each_member's_sign": {"agree": 2, "disagree": 0}, "on_each_pair's_order": {"agree": 1, "disagree": 0}, "mean_difference": -0.23, "mean_absolute_difference_as_percent_of_the_mean_size": 85.2, "mean_absolute_difference_in_changes_between_members_as_percent_of_their_mean_size": 37.5}, "PBEsol against r²SCAN+rVV10": {"on_each_member's_sign": {"agree": 2, "disagree": 0}, "on_each_pair's_order": {"agree": 1, "disagree": 0}, "mean_difference": -0.115, "mean_absolute_difference_as_percent_of_the_mean_size": 42.6, "mean_absolute_difference_in_changes_between_members_as_percent_of_their_mean_size": 6.2}}}]}